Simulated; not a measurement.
{"formula": "Cs2MnVSe4", "space_group": "Fddd", "property": "altermagnetism and spin splitting", "method": {"name": "r²SCAN+rVV10", "program": "dft", "known_error": "Its classing of a given order agreed with a second analysis for all 137 antiferromagnets in our tests, so it is as sure as the calculated order and structure."}, "notes": ["The remaining notes are on the crystal's structure and ground state.", "Without a U, the gap in r²SCAN+rVV10 of a compound with moments on an open d shell can be several times too narrow.", "r²SCAN+rVV10 can choose the wrong magnetic order, or give one to a crystal that really has none."], "caution": "The crystal's structure or ground state is in some doubt; see the notes after the results.", "values": {"is_altermagnet": false, "largest_spin_moment_within_a_sphere_μB": 4.05}, "structure": {"origin_choice": 2, "cell": {"a": 5.884, "b": 14.326, "c": 25.103}, "sites": [["Cs", "16g", -0.375, 0.125, 0.3035], ["Mn", "8a", 0.125, 0.125, 0.125], ["V", "8b", 0.125, 0.125, 0.625], ["Se", "32h", 0.1034, 0.2799, 0.9286]], "relaxed_in": "r²SCAN+rVV10", "starting_structure": "a guess, made by putting other elements into another crystal's structure, and relaxing or resizing it with learned potentials"}, "ground_state": {"method": "r²SCAN+rVV10", "program": "dft", "energy_above_hull_meV_per_atom": 21, "magnetic_order": "antiferromagnetic"}, "notes_on_the_results": {"notes": ["In the calculated order, spins are opposed in all of the Mn–V pairs at 2.94 Å. The real crystal's pattern can be another.", "It isn't an altermagnet, since a translation takes one spin's atoms to the other's, which makes the two spins' bands the same at every k-point. None of the orders that were searched is one.", "The remaining notes are on the crystal's structure and ground state.", "The crystal's relaxation moved far from the starting structure."]}}